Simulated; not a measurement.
{"series": "Tensile strength of grain boundaries in Mo (bcc): symmetric tilt about [11-2]", "what_changes": "the tilt angle, which is 0° on (1-10)", "about": "These values are gathered from the members' own records, and the series may have further members that aren't given here. A pair of members is compared in the methods that have both. The methods disagree on it if two put it in opposite orders, each by more than any stated margin, and it's otherwise too close to tell if one is within that margin. Signs are counted likewise. A percentage is null where the mean size is within the margin. Agreement between methods doesn't show that they're right.", "quantities": [{"quantity": "the ideal tensile strength, in GPa", "methods_and_checks": ["Plane-wave PAW DFT in VASP 6.6.1 (our patched build, which its runs name), at 0 K, without vibrations or spin–orbit coupling. A periodic bicrystal is stretched along its boundaries' normal, with its width held at the bulk's and no shear strain, and its atoms are relaxed at each step. The strength is the highest normal stress on that path. r²SCAN, PBEsol and RPBE each have a path of their own, on their own lattice and with their own random shaking. The cell is too small for a crack or a dislocation to start locally, so this is an ideal strength, far above a real one. In our tests, other shaking and a finer k-mesh changed 15 strengths of six boundaries by a median 2%, but one by over 10% (Cu with Bi), and moved Cu's stresses before the peak by up to 9% of its strength, and Al's by about 5%. Merely rerunning an Ir boundary that rearranges changed its strength by up to 12%. Doubling the cell's narrow side lowered the strength of Mo's Σ5 (310) by 11%, and made the Σ3 (111) of Mo and W give way sooner too, but didn't change that of NiAl's Σ5 (310). A second code, our DFT code, with the unstretched cell's height and shear relaxed, gave seven r²SCAN strengths from 5% lower to 0.5% higher. Ideal strengths of grain boundaries have no lab check, as real ones fail from flaws at far lower stresses."], "members": [{"member": "136°, Σ7 (321)[-111] symmetric tilt boundary", "r²SCAN": 24.6, "PBEsol": 26.1, "RPBE": 21.9}, {"member": "180°, Σ3 (111)[1-10] symmetric tilt boundary", "r²SCAN": 38.1, "PBEsol": 39.5, "RPBE": 33.9}], "agreement": {"margin": 2.0, "all methods": {"on_each_member's_sign": {"agree": 2, "disagree": 0}, "on_each_pair's_order": {"agree": 1, "disagree": 0}}, "PBEsol against r²SCAN": {"on_each_member's_sign": {"agree": 2, "disagree": 0}, "on_each_pair's_order": {"agree": 1, "disagree": 0}, "mean_difference": 1.45, "mean_absolute_difference_as_percent_of_the_mean_size": 4.6, "mean_absolute_difference_in_changes_between_members_as_percent_of_their_mean_size": 0.7}, "RPBE against r²SCAN": {"on_each_member's_sign": {"agree": 2, "disagree": 0}, "on_each_pair's_order": {"agree": 1, "disagree": 0}, "mean_difference": -3.45, "mean_absolute_difference_as_percent_of_the_mean_size": 11.0, "mean_absolute_difference_in_changes_between_members_as_percent_of_their_mean_size": 11.1}}}, {"quantity": "its change from that of the perfect crystal, or of the weaker grain where they differ, in per cent", "methods_and_checks": ["Plane-wave PAW DFT in VASP 6.6.1 (our patched build, which its runs name), at 0 K, without vibrations or spin–orbit coupling. A periodic bicrystal is stretched along its boundaries' normal, with its width held at the bulk's and no shear strain, and its atoms are relaxed at each step. The strength is the highest normal stress on that path. r²SCAN, PBEsol and RPBE each have a path of their own, on their own lattice and with their own random shaking. The cell is too small for a crack or a dislocation to start locally, so this is an ideal strength, far above a real one. In our tests, other shaking and a finer k-mesh changed 15 strengths of six boundaries by a median 2%, but one by over 10% (Cu with Bi), and moved Cu's stresses before the peak by up to 9% of its strength, and Al's by about 5%. Merely rerunning an Ir boundary that rearranges changed its strength by up to 12%. Doubling the cell's narrow side lowered the strength of Mo's Σ5 (310) by 11%, and made the Σ3 (111) of Mo and W give way sooner too, but didn't change that of NiAl's Σ5 (310). A second code, our DFT code, with the unstretched cell's height and shear relaxed, gave seven r²SCAN strengths from 5% lower to 0.5% higher. Ideal strengths of grain boundaries have no lab check, as real ones fail from flaws at far lower stresses."], "members": [{"member": "136°, Σ7 (321)[-111] symmetric tilt boundary", "r²SCAN": -44.9, "PBEsol": -42.6, "RPBE": -44.9}, {"member": "180°, Σ3 (111)[1-10] symmetric tilt boundary", "r²SCAN": -15.8, "PBEsol": -13.9, "RPBE": -15.8}], "agreement": {"margin": 10.0, "all methods": {"on_each_member's_sign": {"agree": 2, "disagree": 0}, "on_each_pair's_order": {"agree": 1, "disagree": 0}}, "PBEsol against r²SCAN": {"on_each_member's_sign": {"agree": 2, "disagree": 0}, "on_each_pair's_order": {"agree": 1, "disagree": 0}, "mean_difference": 2.1, "mean_absolute_difference_as_percent_of_the_mean_size": 6.9, "mean_absolute_difference_in_changes_between_members_as_percent_of_their_mean_size": 1.4}, "RPBE against r²SCAN": {"on_each_member's_sign": {"agree": 2, "disagree": 0}, "on_each_pair's_order": {"agree": 1, "disagree": 0}, "mean_difference": 0.0, "mean_absolute_difference_as_percent_of_the_mean_size": 0.0, "mean_absolute_difference_in_changes_between_members_as_percent_of_their_mean_size": 0.0}}}]}